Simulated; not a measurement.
{"reaction": "CuCl + SiH2Cl2 → CuH(SiHCl2)Cl", "what": "Oxidative addition in the gas: the metal inserts into the Si–H bond of SiH2Cl2.", "about": "One reaction of two uncharged molecules in the gas. The first is a precursor for atomic layer or chemical vapour deposition, a fragment of one or the product of its earlier exchanges, and the other a co-reactant, etchant, by-product or radical that it may meet. Such reactions run where doses overlap, and are only analogues of those on a surface. The reaction was listed by rule, so the same pair may react faster in another way, and its molecules may never have been made. Each is taken as a monomer, though some, such as BH3 and many of Al's, dimerise. Formulas show which atoms are joined, and no multiple bonds.", "method": {"program": "PySCF 2.15.1, in Gaussian basis sets with density fitting. Elements beyond Kr have scalar-relativistic core potentials, and lighter ones no relativity.", "search": "The learned potential OrbMol-v2 searched each molecule's shapes, conformers and spins. It sought the path from random guesses with the bonds half made, and by drawing the free molecules together, and followed each saddle down on both sides. Isomers of one complex are taken to interconvert freely.", "structures": "The lowest few forms of each molecule and the lowest path's saddles were relaxed in ωB97X-D3(BJ), in def2-TZVP with def2-SVP on C and H. So were that path's intermediates, and the reactants' complex and the deepest one where the potential binds them by over 34 kJ/mol, in one whole spin. That functional also gave the harmonic vibrations (by finite differences), the dipoles, the Mayer bond orders and the Hirshfeld charges, whose free atoms are spherical, spin-restricted Hartree–Fock ones.", "energies": "Single points on those structures in def2-TZVPD, with no counterpoise correction. ωB97M-V is the main method, and each molecule has the spin that is lowest in it. Open shells are unrestricted, and so is a singlet saddle, pair's complex or molecule with a partly filled d shell, where ωB97X-D3(BJ) finds that lower. Those states were tested for stability only in that functional, from which the others start. The d⁰ molecules of Cr, Ru and Os were tested too, unless a doubt says otherwise, but are taken as open shells only where all four functionals prefer that by 8 kJ/mol or more, since exact exchange favours it. Other singlet molecules are restricted and untested. r²SCAN has no exact exchange, and usually puts barriers too low. Spin–orbit coupling is left out, but for the levels of free O, OH and halogen atoms, which are from separate first-order PBE0 runs in our DFT code.", "CCSD(T)": "On restricted Hartree–Fock orbitals with a frozen core, in def2-TZVPP, plus MP2's change on going to def2-QZVPP. It isn't extrapolated to a complete basis. Transition metals' outer s and p shells, and the d shells of Ga to Br and In to I, are correlated in these valence bases with no counterpoise correction, which overbinds their saddles and complexes (by up to 26 kJ/mol, or 39%, in a few tests in MP2).", "thermal_terms": "Ideal gases at 1 bar, of rigid rotors with unscaled harmonic vibrations, each in one conformer. The entropy of modes under about 100 cm⁻¹ is damped by Grimme's formula. All the methods share these terms.", "rates": "Transition-state theory from the free reactants over each saddle, with Eckart's tunnelling. That is in series with their meeting, as hard spheres 5 Å across, and with the products' parting, by detailed balance with such a meeting (or for a single product, with its falling apart at kT/h). They're forward rates, in the limit of high pressure, with any complex in a steady state. An error of 10 kJ/mol changes one eightfold at 300 °C. The shared entropies' error can be tenfold too, and isn't in the spread."}, "known_errors": ["Against measurements on small molecules, ωB97M-V missed three of our five marks. Its reaction enthalpies are off by 7 kJ/mol on average (8%) in 27 cases with no transition metal, which passed, and by 20 (24%) in 14 with one, which missed. Its 16 rates of abstraction are off threefold on average, which passed. Its 12 other rates are off twentyfold, and their changes between like cases by 106%, which missed. The worst are its only two of transition metals: Ti(NMe2)4 with NH3 is ten million times too slow, for no known reason, and Fe(CO)4 with H2, which changes spin, 20,000 times too fast. Its 20 activation energies are off by 7 kJ/mol (42%), which missed. In that order CCSD(T), which lacks that Ti case, is off by 6%, 16%, elevenfold, eightfold and 21%. Four more cases have no calculated rate. Nearly all the rates are of silanes and germanes, and none is of Mo, W, Ru, Rh or Ir, nor of an exchange between centres, a silylation, an addition to an oxo or a transfer of O.", "In 47 random cases with a rate, most of them small, a separate search from other random starts gave one over ten times higher in 1 (2%), by 300,000 times, and over ten times lower in 2.", "DFT refines only the potential's lowest saddle for a stage, unless that fails. "], "caution": "Some of these results are doubtful; see the notes after them.", "molecules": {"CuCl": {"spin": "singlet", "charges_e": ["Cu +0.42"], "dipole_D": 5.57, "symmetry_number": 1}, "SiH2Cl2": {"spin": "singlet", "reacting_bonds": ["Si–H 1.47 Å, order 0.94"], "charges_e": ["Si +0.35"], "dipole_D": 1.23, "symmetry_number": 2}, "CuH(SiHCl2)Cl": {"spin": "triplet", "reacting_bonds": ["Cu–Si 2.47 Å, order 0.47", "Cu–H 1.52 Å, order 0.77"], "charges_e": ["Cu +0.39"], "dipole_D": 2.13, "symmetry_number": 1}}, "the_parted_bond_in_the_product": "Si–H 3.91 Å, order 0.00", "reaction_enthalpy_at_298_K_kJ_mol": {"ωB97M-V": 211.2, "PW6B95-D3(BJ)": 188.8, "PBE0-D3(BJ)": 173.0, "r²SCAN-D4": 126.4, "CCSD(T)": 212.8, "range": "86.4 kJ/mol, 47% of their mean size", "signs": "agree"}, "of_which_zero_point_kJ_mol": -7.6, "reaction_entropy_at_298_K_J_mol_K": -105.4, "ωB97M-V_reaction_free_energy_at_1_bar_kJ_mol": {"100 °C": 251.5, "200 °C": 263.2, "300 °C": 274.9, "400 °C": 286.5}, "paths": [{"whole_spin": "singlet", "tries": 240, "path": "None was found, which doesn't show that the reaction is slow.", "lowest_complexes_found": [{"what": "the reactants' complex", "enthalpy_over_the_free_reactants_at_298_K_kJ_mol": {"ωB97M-V": -80.0, "PW6B95-D3(BJ)": -83.3, "PBE0-D3(BJ)": -87.7, "r²SCAN-D4": -107.9, "range": "27.9 kJ/mol, 31% of their mean size", "signs": "agree"}, "entropy_at_298_K_J_mol_K": -134.3, "parting": ["Si–H 1.47 Å, order 0.95"], "forming": ["Cu–Si 2.86 Å, order 0.11", "Cu–H 3.01 Å, order 0.00"], "other_bonds_between_the_two": ["Cu–Cl 2.21 Å, order 0.50"], "charge_on_the_first_reactants_atoms_e": -0.16}]}, {"whole_spin": "triplet", "tries": 240, "path": "The lowest found. A lower one may exist.", "stages": [{"saddle_between": "the reactants' complex and an intermediate with both the old and the new bonds, by descents in DFT", "imaginary_mode_cm-1": "135i", "enthalpy_over_the_free_reactants_at_298_K_kJ_mol": {"ωB97M-V": 266.5, "PW6B95-D3(BJ)": 242.6, "PBE0-D3(BJ)": 222.3, "r²SCAN-D4": 178.4, "CCSD(T)": 262.9, "range": "88.1 kJ/mol, 38% of their mean size", "signs": "agree"}, "of_which_zero_point_kJ_mol": -1.8, "entropy_at_298_K_J_mol_K": -136.3, "parting": ["Si–H 1.57 Å, order 0.57"], "forming": ["Cu–Si 2.48 Å, order 0.71", "Cu–H 1.78 Å, order 0.26"], "charge_on_the_first_reactants_atoms_e": 0.11, "spin_on_them": 1.48, "structure_Å": "Cu 0.00 0.00 0.00; Cl 0.39 0.99 -1.82; Cl 3.01 0.08 2.44; Si 1.69 -1.12 1.44; H 1.75 -0.33 0.08; H 0.70 -1.54 2.46; Cl 2.50 -2.84 0.74"}]}], "rates": {"whole_spin": "triplet", "caution": "The singlet path has no rate, and may lie lower, so the real rate may be far higher than the one given.", "°C": [100, 200, 300, 400], "log10_rate_constant_cm3_per_molecule_and_s": {"ωB97M-V": [-50.9, -43.0, -37.8, -34.1], "PW6B95-D3(BJ)": [-47.6, -40.3, -35.6, -32.3], "PBE0-D3(BJ)": [-44.8, -38.1, -33.7, -30.7], "r²SCAN-D4": [-38.6, -33.3, -29.7, -27.3], "CCSD(T)": [-50.4, -42.6, -37.4, -33.8], "range": [12.3, 9.7, 8.1, 6.8]}, "ωB97M-V_log10_chance_per_collision": [-41.4, -33.5, -28.4, -24.7], "ωB97M-V_limited_at_300_°C_by": "a saddle", "ωB97M-V_tunnelling_factor_at_the_highest_saddle": [1.0, 1.0, 1.0, 1.0]}, "doubts": ["A single product has to lose its energy in collisions, so at a reactor's low pressure the rate can be far lower, or the product may fall apart in another way.", "The singlet path has no rate, and may lie lower, so the real rate may be far higher than the one given.", "Some of these results are doubtful; see the notes after them."], "notes_on_the_results": {"caution": ["No singlet minimum was found for CuH(SiHCl2)Cl. In ωB97X-D3(BJ) every such start rearranged, the best to a form at least 286 kJ/mol lower, in which a new Si–H bond has formed. So the values below are for a high-lying triplet, and not for what the pair would really form."], "doubts": ["CCSD(T) is unsure for CuH(SiHCl2)Cl, whose T1 diagnostic is 0.066.", "In ωB97X-D3(BJ) CuH(SiHCl2)Cl has a singlet form at least 286 kJ/mol lower, in which a new Si–H bond has formed, so it may not last.", "In DFT the triplet path stops at an intermediate, and the rest of the way wasn't followed, so a higher saddle may have been missed.", "The rate is the triplet path's, which the reactants in their lowest spins can reach only by a change of spin. That crossing wasn't calculated, and can make it far slower.", "The product's values are for its lowest isomer, whose new ligands are 156° apart. The path may end in a higher isomer that has them side by side, and no way between the two was sought."]}, "run_times": ["search over shapes, conformers and spins, with the learned potential OrbMol-v2, 3 runs (2 to 7 atoms): 8 to 26 s each on 4 vCPUs (AMD EPYC, Intel Xeon).", "ωB97X-D3(BJ) relaxations and vibrations, and single points in four functionals, in PySCF, 3 runs (2 to 7 atoms): 22 to 1,613 s each on 16 vCPUs (AMD EPYC).", "ωB97X-D3(BJ) relaxations and vibrations, and single points in four functionals, in PySCF (5 atoms): 66 s on 4 vCPUs (AMD EPYC).", "search for a reaction's path, with the learned potential OrbMol-v2, 4 runs (7 atoms): 147 to 286 s each on 16 vCPUs (AMD EPYC).", "ωB97X-D3(BJ) relaxation of a complex, its vibrations, and single points in four functionals, in PySCF (7 atoms): 423 s on 8 vCPUs (Intel Xeon).", "ωB97X-D3(BJ) saddle search and vibrations, and single points in four functionals, in PySCF (7 atoms): 1,497 s on 8 vCPUs (AMD EPYC).", "CCSD(T) in a triple-zeta basis, and MP2 in that and a quadruple-zeta one, in PySCF, 2 runs (7 atoms): 2,967 to 5,743 s each on 16 vCPUs (AMD EPYC).", "CCSD(T) in a triple-zeta basis, and MP2 in that and a quadruple-zeta one, in PySCF, 2 runs (2 to 5 atoms): 59 to 63 s each on 4 vCPUs (AMD EPYC)."]}